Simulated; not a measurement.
{"property": "segregation of a dopant, solute or vacancy to a planar fault", "host": "GaP", "host_structure": "zinc-blende", "fault": "coherent twin boundary on (1 1 1)", "guest": "Ge on a site of P, at a charge of −1", "series": ["Guests on sites of P at the coherent twin boundary on (1 1 1) in zinc-blende GaP"], "definition": "A segregation energy is that of the cell with the guest at a site, less that with it at the reference, 8.3 Å from the fault's middle. A negative one means that the fault binds the guest. The twin is a rotated one, which keeps the crystal's polarity. The cell has a uniform background of opposite charge, and no free carriers. The record is for this charge alone, which needn't be the stable one. The fault is polar: in r²SCAN an electron's potential energy steps by −0.003 eV across it, as the height rises towards the cation face. So a negative guest lies 0.003 eV higher anywhere below the fault, until free carriers screen the step. Its energies are shifted to count from the crystal on the other side, with the repeated cell's own field taken out. Every method takes r²SCAN's step, so they agree more than they otherwise would. ", "method": "r²SCAN in VASP 6.6.1, with plane waves and PAW, in a fixed periodic cell of 288 sites, in which the faults lie 19 Å apart and the guest 13.4 Å from its images. The learned potential PET-MAD, which knows no charge, relaxed 24 starts, with the guest or its neighbours pushed off each site. r²SCAN relaxed every atom, from each ideal site, shaken and without symmetry. It took the PAW files P, Ga and Ge_d, and our own optimiser moved the atoms. Any Bader charges are critic2's, on VASP's grid, and any moments are within the PAW spheres. The plane waves had a cutoff of 390 eV, with Gaussian smearing of 0.01 eV, and energies are taken to zero width. The k-mesh was 2×2×1, shifted off Γ. Each final structure was run with and without spin, unless it had closed shells and a gap of over 0.4 eV, and the lower state kept. HSE06 and PBEsol repeated the main sites as single points on r²SCAN's structures, at 390 and 390 eV. The structures were scaled by 1.001 for PBEsol, which brings the pure host to that functional's own volume. HSE06 began from r²SCAN's spin, at the one k-point (¼, ¼, ¼) and with a coarser grid for the orbitals, and its energies add r²SCAN's change from those to its own mesh and grid. There is no spin–orbit coupling, and no vibration or temperature. Neighbours are listed out to 2.89 Å, or to 1.22 times the nearest one's distance if that is more. The clean fault's and the perfect crystal's values are from smaller cells, with their own meshes and cutoffs. VASP's warning BRMIX is harmless where it comes from starting a charged cell with neutral atoms' densities.", "known_errors": "No segregation energy has been checked against a measurement. Wider or longer cells moved ten guests' energies by 0.003 eV (3%) on average, and at most by 0.019. A search with about three times the starts, and harder shakes, changed one of 32 cases drawn at random by over 0.01 eV: an interstitial H, by 0.08. None of those guests had a lone pair. Any checks and tests that are quoted were made in another program, our DFT code, on like cells. On 33 cases in semiconductors, the two programs' segregation energies differed on average by 0.005 eV (2%) in r²SCAN and 0.004 (2%) in HSE06, and at most by 0.04 of 1.5 eV.", "segregation_energy_on_the_site_nearest_the_fault's_middle_eV": {"r2SCAN": 0.001, "HSE06": 0.001, "PBEsol": 0.003}, "agreement": "Every method is within 0.01 of zero.", "lowest_site_near_the_fault": {"height_ang": 4.35, "segregation_energy_eV": {"r2SCAN": -0.001, "HSE06": 0.0, "PBEsol": -0.001}}, "sites": [{"height_ang": 1.19, "segregation_energy_eV": {"r2SCAN": 0.001, "HSE06": 0.001, "PBEsol": 0.003}, "r2SCAN": {"without_the_guest": {"stacking": "hexagonal", "neighbours_ang": "3 Ga at 2.368, 1 Ga at 2.378"}, "neighbours_ang": "3 Ga at 2.371, 1 Ga at 2.382", "move_off_the_site_ang": 0.01, "bader_charge_e": -0.4, "gap_on_a_mesh_that_misses_the_band_edges_eV": 1.62}}, {"height_ang": -1.98, "segregation_energy_eV": {"r2SCAN": 0.004, "HSE06": 0.003, "PBEsol": 0.006}, "r2SCAN": {"without_the_guest": {"stacking": "cubic", "neighbours_ang": "4 Ga at 2.368"}, "neighbours_ang": "4 Ga at 2.370", "move_off_the_site_ang": 0.0, "bader_charge_e": -0.4, "gap_on_a_mesh_that_misses_the_band_edges_eV": 1.62}}, {"height_ang": 4.35, "segregation_energy_eV": {"r2SCAN": -0.001, "HSE06": 0.0, "PBEsol": -0.001}, "r2SCAN": {"without_the_guest": {"stacking": "cubic", "neighbours_ang": "4 Ga at 2.367"}, "neighbours_ang": "4 Ga at 2.368", "move_off_the_site_ang": 0.01, "bader_charge_e": -0.4, "gap_on_a_mesh_that_misses_the_band_edges_eV": 1.65}}, {"height_ang": -5.14, "segregation_energy_eV": {"r2SCAN": 0.003}, "r2SCAN": {"without_the_guest": {"stacking": "cubic", "neighbours_ang": "4 Ga at 2.367"}, "neighbours_ang": "4 Ga at 2.368", "move_off_the_site_ang": 0.0, "bader_charge_e": -0.4, "gap_on_a_mesh_that_misses_the_band_edges_eV": 1.66}}, {"height_ang": 7.5, "segregation_energy_eV": {"r2SCAN": 0.0}, "r2SCAN": {"without_the_guest": {"stacking": "cubic", "neighbours_ang": "4 Ga at 2.367"}, "neighbours_ang": "4 Ga at 2.369", "move_off_the_site_ang": 0.0, "bader_charge_e": -0.4, "gap_on_a_mesh_that_misses_the_band_edges_eV": 1.67}}, {"height_ang": -8.29, "role": "the reference", "stands_at_eV": 0.002, "r2SCAN": {"without_the_guest": {"stacking": "cubic", "neighbours_ang": "4 Ga at 2.367"}, "neighbours_ang": "4 Ga at 2.369", "move_off_the_site_ang": 0.0, "bader_charge_e": -0.4, "gap_on_a_mesh_that_misses_the_band_edges_eV": 1.68}}], "clean_fault_r2SCAN": {"energy_mJ_per_m2": 20.4, "expansion_along_the_normal_ang": 0.013, "volume_for_each_site_ang3": 20.43}, "perfect_crystal_r2SCAN": {"space_group": "F-43m (216)", "unstrained_cell_to_which_the_indices_refer": {"a_ang": 5.466, "b_ang": 5.466, "c_ang": 5.466, "alpha": 90.0, "beta": 90.0, "gamma": 90.0}, "bulk_modulus_at_fixed_shape_and_sites_GPa": 91, "unstrained_gap_on_its_own_denser_mesh_eV": 1.9}, "structures_r2SCAN": {"about": "The atoms are those nearest the guest, in Å from it, with z along the fault's normal.", "cell_ang": [[11.596, -6.695, 0.0], [0.0, 13.39, 0.0], [0.0, 0.0, 37.899]], "at_a_height_of_1.19_ang": ["Ge 0.000 0.000 0.000", "Ga 1.934 1.116 0.792", "Ga -0.001 -2.235 0.793", "Ga -1.935 1.117 0.793", "Ga 0.002 0.001 -2.382", "P 1.955 3.359 0.008", "P 3.886 0.013 0.007", "P -1.932 -3.373 0.008", "P -1.955 3.359 0.008", "P 1.931 -3.374 0.007", "P -3.888 0.014 0.008", "P 1.950 1.126 3.172", "P -1.956 1.125 3.171", "P -0.003 -2.257 3.172", "P 0.001 -2.234 -3.201", "P -1.934 1.119 -3.200", "P 1.937 1.119 -3.201"], "at_the_reference": ["Ge 0.000 0.000 0.000", "Ga -1.935 -1.117 0.785", "Ga 1.936 -1.116 0.785", "Ga 0.001 2.234 0.785", "Ga 0.000 0.002 -2.371", "P -1.952 -3.360 0.004", "P 1.952 -3.359 0.004", "P -1.951 -1.127 3.166", "P -3.886 -0.009 0.005", "P 1.934 3.371 0.005", "P 3.887 -0.010 0.005", "P 0.001 2.254 3.167", "P -1.934 3.372 0.006", "P 1.954 -1.128 3.167", "P 0.000 -2.234 -3.182", "P 1.936 1.120 -3.182", "P -1.937 1.120 -3.182"]}, "run_times": ["r²SCAN relaxation of the perfect crystal, in VASP (2 atoms): 101 s on 16 vCPUs (AMD EPYC).", "r²SCAN relaxation of a fault, with single points of it and of the perfect crystal, in VASP, 2 runs (24 to 44 atoms): 534 to 1,458 s each on 32 vCPUs (AMD EPYC).", "a search of a guest's sites and forms on the learned potential PET-MAD (288 atoms): 191 s on 16 vCPUs (AMD EPYC).", "r²SCAN runs of the wide cell without a guest, in VASP, 2 runs (288 atoms): 1,500 to 5,786 s each on 32 vCPUs (AMD EPYC).", "r²SCAN relaxation and single point of a guest at one site, in VASP, 6 runs (288 atoms): 4,803 to 7,271 s each on 32 vCPUs (AMD EPYC).", "HSE06 single points on r²SCAN's structures, in VASP, 4 runs (288 atoms): 8,197 to 11,877 s each on 32 vCPUs (AMD EPYC, Intel Xeon).", "PBEsol search for the perfect crystal's volume, in VASP (2 atoms): 11 s on 16 vCPUs (AMD EPYC).", "PBEsol single points on r²SCAN's structures, in VASP, 4 runs (288 atoms): 707 to 849 s each on 32 vCPUs (AMD EPYC)."]}